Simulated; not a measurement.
{"property": "nucleation of a metal on a surface: a small cluster, flat against heaped", "metal": "Ru", "atoms": 6, "substrate": "monolayer WSe₂", "series": ["Ru clusters on monolayer WSe₂, by the number of atoms", "Clusters of 6 atoms on monolayer WSe₂, by the metal", "Clusters of 6 Ru atoms, by the substrate"], "slab": "It's one free-standing layer. Its cell has 48 atoms.", "method": "Plane-wave PAW DFT, with a dipole correction, a 2×2 k-mesh and 0.03 eV of Gaussian smearing, from which the energies are extrapolated to none. r²SCAN+rVV10 (cutoff 450 eV) chose the structures. PBEsol (420 eV) and rev-vdW-DF2 (420 eV) relaxed those again wherever they give a value, with no wider search. Each of these has its own lattice constant. HSE06+D3(BJ) (420 eV) gives single points on r²SCAN+rVV10's structures. In the DFT code each final energy had a search for lower electronic states with collinear spins, which doesn't try every magnetic order. There is no spin–orbit, zero-point or thermal term, and no vibrations were calculated. The free atom is in each method's lowest state, which needn't be the real atom's.", "search": "The learned potentials PET-MAD-S v1.6.0 and PET-OMat-S v1.0.0 (with D3) and a third one relaxed 490 random, grown and altered starts, and any that split or came within 4.3 Å of its periodic image was dropped. r²SCAN+rVV10 at 450 eV on a 1×1 k-mesh shifted off Γ began to relax 21 of their low structures, and went on with 8, of which 4 had the full settings. A potential also chose some of the relaxations' steps, but every structure here ends on DFT's own forces (at most 0.06 eV/Å, or 0.08 in the other relaxed methods).", "definitions": "A cluster is heaped if an atom sits on top of others, or stands over 1.2 Å above one and clearly further from the slab, so an upright one counts. Any other is called flat, and can be tilted, puckered or even three-dimensional. Either may be a saddle. One under which a bond of the slab has parted counts apart, as reacted. Reactions, alloying and defects weren't searched for. But for their difference, the energies are of the lower of flat and heaped, and a positive binding is a gain.", "known_errors": "This method missed our own marks against measurements. In r²SCAN+rVV10, dimers' binding on metals had a median error of 47% (0.09 eV; always guessing the measured median gives 34%), too strong in 6 of 14, with the right sign in 10 of 11 changes over 0.1 eV. Lone atoms' binding, nearly all on metals, had a median error of 26% (0.53 eV; always guessing the measured median gives 15%), too strong in 21 of 26, with the right sign in 48 of 62 changes over 0.1 eV. Whether the flat cluster of six is the lower gave the observed wetting in 50 of 59 pairs, and wrongly said 'wets' in 9 and 'does not wet' in 0, while guessing that metals alone are wetted gets 50. No nitride, silica or passivated face was among these. A search of twice the effort from another seed, on 25 random pairs of this sort, ended over 0.1 eV lower for 8 of 129 structures and as much higher for 1 (by at most 1.2 eV, or 11% of that one's binding against free atoms). It found 6 forms that the first hadn't, and missed 3. With a denser mesh (and a metal one layer thicker) or a wider sheet, the binding per atom of 12 clusters of four against free atoms moved by at most 0.09 eV (2%). Heaped less flat moved by at most 0.11 eV (10% of its mean size), but for one case whose new search missed the lowest heap, by 2.0 eV.", "doubts": ["Some of these results are doubtful; see the notes after them."], "energies_eV": {"heaped less flat, for the whole cluster (positive if flat is lower)": {"r²SCAN+rVV10": -2.32, "PBEsol": -2.0, "rev-vdW-DF2": -1.54, "HSE06+D3(BJ)": -2.18}, "binding per atom, against lone adatoms": {"r²SCAN+rVV10": 1.63, "PBEsol": 1.74, "rev-vdW-DF2": 1.77, "HSE06+D3(BJ)": 1.23}, "binding of the last atom, against a lone adatom": {"r²SCAN+rVV10": 2.58, "PBEsol": 2.44, "rev-vdW-DF2": 2.22}, "energy per atom over the bulk metal": {"r²SCAN+rVV10": 2.87, "PBEsol": 2.95, "rev-vdW-DF2": 2.88}, "binding per atom, against free atoms": {"r²SCAN+rVV10": 3.8, "PBEsol": 4.82, "rev-vdW-DF2": 4.28, "HSE06+D3(BJ)": 3.38}, "binding against two clusters, of 4 and 2 atoms": {"r²SCAN+rVV10": 4.15, "PBEsol": 4.14, "rev-vdW-DF2": 4.07, "HSE06+D3(BJ)": 3.71}, "binding against two clusters, of 3 and 3 atoms": {"r²SCAN+rVV10": 4.78, "PBEsol": 4.37, "rev-vdW-DF2": 4.24}}, "agreement_on_the_sign": {"heaped less flat, for the whole cluster (positive if flat is lower)": "all 4 methods agree", "binding per atom, against lone adatoms": "all 4 methods agree"}, "changes_of_form": ["The methods' values for the heaped cluster are of unlike magnetic states, whose atoms' moments sum to 9.3 μB in r²SCAN+rVV10, 3.5 μB in PBEsol, 3.6 μB in rev-vdW-DF2 and 9.7 μB in HSE06+D3(BJ)."], "structures_in_r²SCAN+rVV10": {"surface_cell_ang": [[13.2, 0.0], [6.6, 11.43]], "flat": {"shape": "planar", "raised_atoms": 0, "distances_between_neighbours_ang": [2.28, 2.28, 2.29, 2.29, 2.32, 2.37, 2.39, 3.07, 3.18], "each_atom's_nearest_in_the_slab_ang": ["Se 2.74, Se 2.97", "Se 2.51", "Se 2.39", "Se 2.44", "Se 2.39", "Se 2.51"], "heights_over_the_clean_slab's_highest_atom_but_H_ang": [2.3, 2.23, 2.31, 2.26, 2.3, 2.39], "largest_move_of_a_slab_atom_but_H_ang": 0.07, "bader_charge_e": 0.42, "atoms'_Hirshfeld_moments_muB": [-0.9, -0.2, 0.3, 1.4, -0.4, 1.8], "moment_of_the_cell_muB": 2.0, "highest_filled_and_lowest_empty_level_on_the_mesh_from_the_vacuum_eV": [-4.64, -4.17], "binding_within_the_cluster_lifted_off_and_frozen_eV": 16.84, "binding_of_that_frozen_cluster_to_the_slab_eV": 3.61, "distance_to_its_periodic_image_ang": 8.0, "atoms_from_its_middle_ang": ["Ru 1.33 0.03 0.00", "Ru -1.04 -0.03 -0.07", "Ru -1.19 2.24 0.01", "Ru 1.08 -2.25 -0.04", "Ru 1.14 2.30 0.01", "Ru -1.31 -2.30 0.09"], "nearest_slab_atoms_ang": ["Se 1.61 2.73 -2.29", "Se -1.70 2.73 -2.28", "Se 1.62 -2.98 -2.30", "Se -0.04 -0.13 -2.36", "Se -1.69 -2.97 -2.29", "Se 3.21 -0.15 -2.29", "Se -3.32 -0.15 -2.29"]}, "heaped": {"shape": "three-dimensional", "raised_atoms": 3, "distances_between_neighbours_ang": [2.48, 2.48, 2.48, 2.54, 2.54, 2.54, 2.54, 2.54, 2.54, 2.82, 2.82, 2.82], "each_atom's_nearest_in_the_slab_ang": ["Se 3.96", "Se 3.96", "Se 2.33, Se 2.50, Se 2.50", "Se 3.96", "Se 2.33, Se 2.50, Se 2.50", "Se 2.33, Se 2.50, Se 2.50"], "heights_over_the_clean_slab's_highest_atom_but_H_ang": [3.41, 3.41, 1.39, 3.41, 1.39, 1.39], "largest_move_of_a_slab_atom_but_H_ang": 0.28, "bader_charge_e": 0.43, "atoms'_Hirshfeld_moments_muB": [2.3, 2.3, 0.8, 2.3, 0.8, 0.8], "moment_of_the_cell_muB": 10.0, "highest_filled_and_lowest_empty_level_on_the_mesh_from_the_vacuum_eV": [-3.91, -3.48], "binding_within_the_cluster_lifted_off_and_frozen_eV": 18.31, "binding_of_that_frozen_cluster_to_the_slab_eV": 4.48, "distance_to_its_periodic_image_ang": 10.4, "atoms_from_its_middle_ang": ["Ru -1.24 0.71 1.01", "Ru 1.24 0.72 1.01", "Ru 0.00 1.63 -1.01", "Ru 0.00 -1.43 1.01", "Ru 1.41 -0.81 -1.01", "Ru -1.41 -0.81 -1.01"], "nearest_slab_atoms_ang": ["Se 0.00 0.00 -2.68", "Se -1.66 -2.92 -2.33", "Se 3.36 0.03 -2.33", "Se -3.36 0.03 -2.33", "Se 1.65 -2.92 -2.33", "Se 1.70 2.89 -2.33", "Se -1.70 2.89 -2.34", "W -1.74 -1.00 -4.09", "W 1.74 -1.00 -4.09", "W 0.00 2.01 -4.10"]}}, "states_in_HSE06+D3(BJ)": {"flat": {"moment_of_the_cell_muB": 2.0, "highest_filled_and_lowest_empty_level_on_the_mesh_from_the_vacuum_eV": [-4.78, -3.82]}, "heaped": {"moment_of_the_cell_muB": 10.0, "highest_filled_and_lowest_empty_level_on_the_mesh_from_the_vacuum_eV": [-3.93, -3.34]}, "clean slab": {"band_edges_from_the_vacuum_on_a_3x3_mesh_through_Gamma_eV": [-5.48, -3.44]}, "D3's_part_of_heaped_less_flat_which_can_jump_with_coordination_eV": 0.7}, "lone_adatom": {"binding_against_the_free_atom_eV": {"r²SCAN+rVV10": 2.16, "PBEsol": 3.07, "rev-vdW-DF2": 2.52, "HSE06+D3(BJ)": 2.15}, "in_r²SCAN+rVV10": {"each_atom's_nearest_in_the_slab_ang": ["Se 2.36, Se 2.36, Se 2.36"], "heights_over_the_clean_slab's_highest_atom_but_H_ang": [1.22], "largest_move_of_a_slab_atom_but_H_ang": 0.2, "bader_charge_e": 0.2, "atoms'_Hirshfeld_moments_muB": [1.4], "moment_of_the_cell_muB": 2.0, "highest_filled_and_lowest_empty_level_on_the_mesh_from_the_vacuum_eV": [-4.66, -3.79]}}, "free_atom's_unpaired_electrons": {"r²SCAN+rVV10": 4.0, "PBEsol": 4.0, "rev-vdW-DF2": 4.0, "HSE06+D3(BJ)": 4.0}, "bulk_metal_cohesive_energy_eV": {"r²SCAN+rVV10": 6.67, "PBEsol": 7.77, "rev-vdW-DF2": 7.16}, "clean_slab_in_r²SCAN+rVV10": {"band_edges_from_the_vacuum_on_a_3x3_mesh_through_Gamma_eV": [-5.35, -3.64]}, "other_runs": "Those of the lone adatom, the clean slab and the other references are in this pair's record of two atoms, and each smaller cluster's in its own.", "notes_on_the_results": {"doubts": ["With 2 Ru a reacted structure lies lower in r²SCAN+rVV10, so the intact ones that the energies use are only metastable.", "The program questioned the state or energy of the flat cluster in HSE06+D3(BJ) (lost_charge_order, unconfirmed_state)."]}, "run_times": ["relaxations with a learned potential, and not DFT, 5 runs (54 atoms): 1 to 20 s each on one shared H100.", "search for a cluster's structures on the learned potential PET-MAD-S v1.6.0 (54 atoms): 348 s on 8 vCPUs (AMD EPYC).", "search for a cluster's structures on the learned potential PET-OMat-S v1.0.0 (54 atoms): 295 s on 8 vCPUs (AMD EPYC).", "r²SCAN+rVV10 points of a first look at a cluster, in the DFT code, 11 runs (54 atoms): 334 to 646 s each on 8 vCPUs (AMD EPYC).", "r²SCAN+rVV10 points of a first look at a cluster (first steps chosen on PET-MAD-S v1.6.0, corrected to them), in the DFT code, 6 runs (54 atoms): 406 to 742 s each on 8 vCPUs (AMD EPYC).", "r²SCAN+rVV10 points of a first look at a cluster (first steps chosen on PET-OMat-S v1.0.0, corrected to them), in the DFT code, 4 runs (54 atoms): 327 to 536 s each on 8 vCPUs (AMD EPYC).", "r²SCAN+rVV10 points that relax a cluster (first steps chosen on PET-OMat-S v1.0.0, corrected to them), in the DFT code, 2 runs (54 atoms): 153 to 376 s each on 8 vCPUs (AMD EPYC).", "r²SCAN+rVV10 points that relax a cluster (first steps chosen on PET-MAD-S v1.6.0, corrected to them), in the DFT code, 3 runs (54 atoms): 304 to 510 s each on 8 vCPUs (AMD EPYC).", "r²SCAN+rVV10 points that relax a cluster, in the DFT code, 3 runs (54 atoms): 219 to 707 s each on 8 vCPUs (AMD EPYC).", "r²SCAN+rVV10 points that relax a cluster, with the search for lower states, in the DFT code (54 atoms): 1,063 s on 16 vCPUs (AMD EPYC).", "r²SCAN+rVV10 points that relax a cluster, with the search for lower states (first steps chosen on PET-OMat-S v1.0.0, corrected to them), in the DFT code, 2 runs (54 atoms): 913 to 1,668 s each on 16 vCPUs (AMD EPYC).", "r²SCAN+rVV10 points that relax a cluster, with the search for lower states (first steps chosen on PET-MAD-S v1.6.0, corrected to them), in the DFT code (54 atoms): 1,136 s on 16 vCPUs (AMD EPYC).", "PBEsol points that relax a cluster, with the search for lower states, in the DFT code (54 atoms): 562 s on 16 vCPUs (AMD EPYC).", "rev-vdW-DF2 points that relax a cluster, with the search for lower states, in the DFT code (54 atoms): 777 s on 16 vCPUs (AMD EPYC).", "HSE06+D3(BJ) single point of a cluster on its slab, with the search for lower states, in the DFT code, 2 runs (54 atoms): 199 to 217 s each on one H100.", "r²SCAN+rVV10 single points of a cluster lifted off its slab, with the search for lower states, in the DFT code, 2 runs (6 atoms): 488 to 669 s each on 8 vCPUs (AMD EPYC).", "PBEsol points that relax a cluster, with the search for lower states (first steps chosen on PET-OMat-S v1.0.0, corrected to them), in the DFT code (54 atoms): 300 s on 16 vCPUs (AMD EPYC).", "rev-vdW-DF2 points that relax a cluster, with the search for lower states (first steps chosen on PET-OMat-S v1.0.0, corrected to them), in the DFT code (54 atoms): 404 s on 16 vCPUs (AMD EPYC)."]}